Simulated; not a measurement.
{"formula": "Ca2AgAl7", "space_group": "P4mm", "property": "Bader charges", "method": {"name": "r²SCAN, with Bader's analysis of the density", "program": "our DFT code", "known_error": "In our tests on over 100 crystals, our DFT code's and VASP's mean charges of an element differed by 0.01 e in the median, and by about 0.3 e at most, in perchlorates, where our DFT code's match a calculation with all the electrons."}, "notes": ["Sites are numbered by element in the order of the structure's list, and are given only where an element's atoms differ by 0.05 e or more.", "A Bader charge is not an oxidation state: in a salt it's usually smaller, and in an alloy it also counts how the atoms share the space.", "Our own script averages the atoms' charges, and gives any maximum of the density on a bond between two like atoms of a non-metal or metalloid to those atoms.", "Electrons between the atoms, as in an electride, count as an atom's unless the density has a maximum there."], "caution": "The crystal's structure or ground state is in some doubt; see the notes after the results.", "structure": {"cell": {"a": 4.211, "c": 11.619}, "sites": [["Ca", "1a", 0, 0, 0], ["Ca", "1b", 0.5, 0.5, 0.4951], ["Ag", "1a", 0, 0, 0.3855], ["Al", "1a", 0, 0, 0.6051], ["Al", "1b", 0.5, 0.5, 0.1085], ["Al", "1b", 0.5, 0.5, 0.8872], ["Al", "2c", 0.5, 0, 0.2482], ["Al", "2c", 0.5, 0, 0.7474]], "relaxed_in": "r²SCAN", "starting_structure": "a guess, made by putting other elements into another crystal's structure, and relaxing or resizing it with learned potentials"}, "values": {"mean_charges_e": {"Ca": 1.38, "Ag": -2.08, "Al": -0.1}, "charges_of_unlike_sites_e": {"Al1": -0.07, "Al2": -0.64, "Al3": -1.07, "Al4": 0.61, "Al5": -0.06}, "mean_basin_volumes_Å3": {"Ca": 14.8, "Ag": 32.1, "Al": 20.6}}, "ground_state": {"method": "r²SCAN", "program": "our DFT code", "energy_above_hull_meV_per_atom": 0, "magnetic_order": "none"}, "notes_on_the_results": {"notes": ["The remaining notes are on the crystal's structure and ground state.", "Learned potentials relaxed some other structures of this formula and put them higher, and DFT didn't calculate them, so one may still be lower."]}, "run_times": {"this_property": ["Our DFT code, r²SCAN single point with Bader charges (10 atoms, 432 k-points): 28 s on 4 vCPUs (AMD EPYC)."]}}